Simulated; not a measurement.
{"formula": "CmRuCu", "space_group": "Imma", "property": "magnetic ground state among collinear orders", "method": {"name": "r²SCAN", "program": "dft", "known_error": "On compounds of Ce, Yb and the actinides in our tests, it told rightly whether a magnet has a net moment or is an antiferromagnet in 29 of 41, and gave moments to 30 of 43 that have no magnetic order."}, "notes": ["The moments are spins alone, and a site's is that within a sphere whose radius is about 0.4 of its atom's shortest bond.", "The values with spin–orbit coupling rest on a further run, with no atom moved and the spins started along c. All the others leave it out.", "Nearly all the compounds of Cm from which the hull is built are copies of like elements' compounds, so a missing competing phase is likelier than usual.", "r²SCAN can choose the wrong magnetic order in a metal."], "caution": "Some of these results are doubtful; see the notes after them.", "values": {"magnetic_order": "antiferromagnetic", "kind_of_order_is_decided_in_this_method": true, "net_moment_μB_per_formula_unit": 0.0, "site_moments_μB": {"Cm": [6.79, -6.79], "Ru": [0.28, -0.28]}, "with_spin_orbit": {"sizes_of_spin_moments_μB": {"Cm": 6.61, "Ru": 0.29}}, "without_it_on_the_same_k_points": {"sizes_of_spin_moments_μB": {"Cm": 6.79, "Ru": 0.3}}, "list_of_orders": [{"order": "the ground state's order (spins opposed in all of the Cm–Cm pairs at 3.17 Å and none at 3.30 Å)", "energy_meV_per_magnetic_atom": -1.6}, {"order": "parallel spins on Cm with Ru opposed", "energy_meV_per_magnetic_atom": 0}, {"order": "spins opposed in half of the Cm–Cm pairs at 3.17 Å and all at 3.30 Å", "energy_meV_per_magnetic_atom": 11.1}, {"order": "spins opposed in all of the Cm–Cm pairs at 3.17 Å and half at 3.30 Å", "energy_meV_per_magnetic_atom": 12.3}]}, "structure": {"cell": {"a": 5.256, "b": 5.016, "c": 7.819}, "sites": [["Cm", "4e", 0, 0.25, 0.623], ["Ru", "4c", 0.25, 0.25, 0.25], ["Cu", "4a", 0, 0, 0]], "relaxed_in": "r²SCAN", "starting_structure": "a guess, made by putting other elements into another crystal's structure, with its cell estimated from like compounds, by learned potentials and a fit to DFT's volumes"}, "ground_state": {"method": "r²SCAN", "program": "dft", "energy_above_hull_meV_per_atom": 0}, "notes_on_the_results": {"notes": ["By their coarse meshes of k-points, the list's energies can be several meV off.", "Spins are opposed in all of the Cm–Cm pairs at 3.16 Å and in none at 3.29 Å. The spins form alternating (010) layers, 2.5 Å apart.", "This is the lowest state found from 12 collinear starts. The list's distances and energies, per Cm, are from rougher runs with fewer k-points, on the structure relaxed from parallel spins. With the two compared states relaxed and with the full k-points, this state lies 5.6 meV per Cm below the state whose large Cm spins are parallel. The list leaves out further states, from +15.9 up."]}}